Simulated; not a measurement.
{"material": "amorphous La₅₅Si₄₅ oxynitride with 29% N", "family": "silicate, aluminate and oxynitride glasses", "design": {"Al": 0, "Mg": 0, "Sr": 0, "La": 55, "Y": 0, "Sc": 0, "Ta": 0, "Ti": 0, "nitrogen": 29}, "nominal_atomic_percent": {"La": 21.94, "Si": 17.95, "O": 42.67, "N": 17.43}, "method": "One small cell of this glass, which a learned potential quenched from the melt. r²SCAN in the DFT code relaxed the atoms without spin, in a cell whose volume the potential had set, and HSE06 was run on the result. A gap lies between a cell's highest filled and lowest empty levels at Γ, so tail and defect states count. The formation energy is from the elements' crystals and O₂ and N₂ molecules, with no correction. The quench is many orders of magnitude faster than any real melt's, and the glass has no hydrogen or pores, so a deposited film may be denser or lighter. This composition may crystallise, unmix or lose nitrogen when it is really melted.", "check_against_measurements": "None of these values has been checked against measurements.", "atoms_in_the_cell": {"La": 18, "N": 14, "O": 34, "Si": 14}, "shows_crystalline_order": false, "formation_energy_ev_per_atom": -2.812, "r2scan_gap_ev": 3.262, "hse06_gap_ev": 4.169, "relaxation": {"converged": true, "steps": 7, "energy_change_ev": -0.116, "largest_force_left_ev_per_angstrom": 0.049}, "structure_from_the_learned_potential": {"cubic_cell_side_angstrom": 10.605, "positions_angstrom": {"La": [[4.928, 9.019, 5.954], [2.99, 5.469, 8.773], [9.893, 0.428, 1.11], [4.47, 1.821, 8.21], [10.284, 5.329, 3.893], [2.851, 5.551, 1.67], [2.369, 9.457, 9.123], [3.082, 2.162, 0.979], [0.857, 2.022, 7.879], [6.718, 8.2, 9.595], [2.309, 8.902, 2.748], [7.715, 2.274, 9.806], [6.817, 3.283, 2.652], [3.159, 3.733, 5.127], [6.192, 5.542, 6.778], [7.115, 8.217, 3.03], [10.454, 7.501, 10.466], [9.272, 0.969, 4.992]], "N": [[4.924, 1.959, 3.849], [5.483, 6.184, 9.075], [4.094, 0.043, 1.818], [9.412, 8.468, 8.179], [1.015, 5.888, 6.263], [7.158, 4.593, 0.387], [1.34, 1.795, 4.978], [5.781, 7.093, 4.804], [2.891, 6.99, 4.408], [0.733, 9.712, 4.731], [9.976, 5.245, 0.856], [1.694, 3.987, 3.137], [8.88, 8.222, 5.186], [3.347, 10.309, 4.454]], "O": [[9.187, 9.795, 3.109], [5.492, 1.388, 10.569], [1.111, 1.476, 2.183], [8.057, 1.887, 1.405], [4.696, 9.662, 9.744], [9.272, 0.648, 7.275], [5.667, 0.745, 6.397], [8.923, 6.089, 6.936], [2.291, 0.207, 6.92], [8.126, 7.186, 0.749], [0.111, 5.279, 8.856], [4.426, 7.348, 2.356], [2.685, 1.177, 9.613], [6.488, 9.542, 0.992], [8.289, 10.482, 9.629], [2.822, 7.907, 7.163], [2.135, 7.013, 10.358], [8.085, 5.439, 2.787], [0.062, 7.548, 3.149], [0.89, 9.277, 0.866], [2.796, 3.306, 7.648], [3.732, 5.656, 6.505], [1.696, 4.067, 10.548], [7.378, 2.263, 4.834], [9.882, 2.849, 3.608], [5.887, 9.987, 3.907], [7.011, 7.918, 7.17], [5.333, 3.289, 6.155], [4.544, 4.963, 3.459], [0.226, 10.559, 9.197], [4.379, 4.367, 0.204], [10.067, 2.844, 9.888], [6.0, 3.601, 8.82], [10.056, 3.712, 6.809]], "Si": [[5.846, 1.974, 5.312], [4.592, 0.316, 3.458], [0.1, 4.292, 10.284], [9.416, 10.138, 8.471], [4.494, 6.587, 3.852], [1.931, 0.182, 5.276], [0.887, 2.508, 3.458], [10.362, 5.243, 7.19], [5.787, 4.794, 9.998], [8.646, 7.789, 6.8], [10.094, 8.761, 4.136], [2.481, 6.733, 6.039], [8.316, 5.576, 1.139], [5.218, 10.452, 0.537]]}}, "structure_relaxed_by_dft": {"cubic_cell_side_angstrom": 10.605, "positions_angstrom": {"La": [[4.907, 9.009, 5.908], [2.975, 5.478, 8.775], [9.934, 0.462, 1.115], [4.462, 1.808, 8.19], [10.283, 5.33, 3.9], [2.84, 5.563, 1.674], [2.356, 9.436, 9.135], [3.095, 2.174, 0.965], [0.858, 2.024, 7.877], [6.726, 8.205, 9.595], [2.296, 8.898, 2.77], [7.713, 2.266, 9.792], [6.83, 3.259, 2.641], [3.144, 3.744, 5.149], [6.182, 5.544, 6.769], [7.13, 8.223, 3.013], [10.429, 7.514, 10.432], [9.279, 0.962, 5.001]], "N": [[4.911, 1.951, 3.834], [5.487, 6.182, 9.08], [4.077, 0.032, 1.803], [9.41, 8.473, 8.181], [1.048, 5.854, 6.245], [7.158, 4.557, 0.384], [1.331, 1.806, 5.004], [5.812, 7.098, 4.781], [2.934, 7.079, 4.455], [0.722, 9.735, 4.759], [9.976, 5.261, 0.829], [1.661, 4.011, 3.178], [8.881, 8.234, 5.204], [3.342, 10.303, 4.448]], "O": [[9.215, 9.783, 3.109], [5.473, 1.386, 10.563], [1.173, 1.455, 2.224], [8.023, 1.856, 1.376], [4.684, 9.68, 9.723], [9.271, 0.661, 7.301], [5.679, 0.738, 6.376], [8.949, 6.097, 6.963], [2.354, 0.217, 6.928], [8.105, 7.167, 0.732], [0.156, 5.265, 8.84], [4.412, 7.338, 2.348], [2.644, 1.194, 9.623], [6.466, 9.534, 0.986], [8.32, 10.469, 9.657], [2.767, 7.885, 7.237], [2.132, 7.031, 10.373], [8.091, 5.443, 2.764], [0.083, 7.542, 3.192], [0.842, 9.273, 0.862], [2.802, 3.295, 7.647], [3.775, 5.692, 6.52], [1.698, 4.075, 10.552], [7.364, 2.279, 4.825], [9.868, 2.794, 3.557], [5.866, 9.969, 3.883], [7.013, 7.877, 7.19], [5.328, 3.281, 6.146], [4.507, 4.991, 3.463], [0.24, 10.561, 9.186], [4.379, 4.357, 0.2], [10.068, 2.853, 9.884], [5.982, 3.596, 8.812], [10.049, 3.717, 6.784]], "Si": [[5.837, 1.974, 5.298], [4.576, 0.317, 3.438], [0.108, 4.292, 10.275], [9.426, 10.141, 8.481], [4.502, 6.611, 3.848], [1.939, 0.194, 5.293], [0.887, 2.512, 3.469], [10.384, 5.234, 7.181], [5.789, 4.785, 9.99], [8.645, 7.784, 6.809], [10.099, 8.762, 4.163], [2.491, 6.746, 6.059], [8.313, 5.563, 1.122], [5.208, 10.45, 0.533]]}}, "run_times": ["a learned potential's quench at 7 K/ps in LAMMPS, 4 melts to a run, 4 runs (401 atoms): 4,425 to 4,826 s each on 4 vCPUs (AMD EPYC).", "a learned potential's quench of 6 small cells in LAMMPS (80 atoms): 253 s on 4 vCPUs (AMD EPYC).", "r²SCAN relaxation, 6 runs (78 to 83 atoms): 36 to 195 s each on 16 vCPUs (AMD EPYC, Intel Xeon).", "r²SCAN single point, 6 runs (78 to 83 atoms): 7 to 13 s each on 16 vCPUs (AMD EPYC, Intel Xeon).", "HSE06 single point, 6 runs (78 to 83 atoms): 19 to 42 s each on 16 vCPUs (AMD EPYC, Intel Xeon)."]}